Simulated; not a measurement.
{"formula": "CsCu3Sc2S5", "space_group": "Cmcm", "property": "effective masses", "method": {"name": "r²SCAN without spin–orbit coupling or phonons, as the bare bands' conductivity masses, averaged over each edge's carriers at 300 K", "program": "The DFT code and BoltzTraP2 26.3.1", "known_error": "In our tests against HSE06 with spin–orbit coupling, r²SCAN's mean masses were 8% off for the electrons of 12 semiconductors and 13% off for the holes of nine, which were mostly too light."}, "notes": ["A carrier's mass is the harmonic mean over directions.", "The distance to the next band is the least at one k-point, among the states within 0.1 eV of the edge.", "The remaining notes are on the crystal's structure and ground state.", "r²SCAN puts Cu's and Ag's filled d levels too high, so such a compound's gap is typically 0.6 to 1.1 eV too narrow, and can close."], "structure": {"cell": {"a": 3.819, "b": 13.862, "c": 16.023}, "sites": [["Cs", "4c", 0, 0.0646, 0.25], ["Cu", "4c", 0, 0.3502, 0.25], ["Cu", "8f", 0, 0.418, 0.5392], ["Sc", "8f", 0, 0.1933, 0.5933], ["S", "4c", 0, 0.766, 0.25], ["S", "8f", 0, 0.1747, 0.0661], ["S", "8f", 0, 0.4322, 0.11]], "relaxed_in": "r²SCAN", "starting_structure": "a guess, made by putting other elements into another crystal's structure, and relaxing or resizing it with learned potentials"}, "values": {"electron_mass_mₑ": 1.5, "electron_masses_by_direction_mₑ": {"along a": 0.58, "along b": 4.0, "along c": 27}, "electron_density_of_states_mass_mₑ": 3.4, "effective_density_of_conduction_states_at_300_K_per_cm3": 1.5e+20, "conduction_bottom_at": "Γ", "distance_to_the_next_conduction_band_eV": 0.0, "hole_mass_mₑ": 1.1, "hole_masses_by_direction_mₑ": {"along a": 0.72, "along c": 1.0, "along b": 3.0}, "hole_density_of_states_mass_mₑ": 1.4, "effective_density_of_valence_states_at_300_K_per_cm3": 4e+19, "valence_top_at": "Γ", "distance_to_the_next_valence_band_eV": 0.01}, "ground_state": {"method": "r²SCAN", "program": "dft", "energy_above_hull_meV_per_atom": 3, "magnetic_order": "none"}, "run_times": {"this_property": ["r²SCAN single point with band energies, 6 runs (22 atoms, 24 k-points): from 11 s (bands at 48 k-points) to 39 s (bands at 320 k-points) on 16 vCPUs (Intel Xeon), summing to 3.1 min.", "r²SCAN single point with band energies (22 atoms, 24 k-points, bands at 2 k-points): 22 s on 4 vCPUs (Intel Xeon).", "BoltzTraP2, band interpolation and Boltzmann transport (22 atoms, 12 bands, 559 irreducible k-points): 28 s on 4 vCPUs (AMD EPYC).", "Together these used 53 vCPU-minutes."]}}